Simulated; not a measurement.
{"formula": "CoNi2Be3", "space_group": "Cmmm", "property": "Bader charges", "method": {"name": "r²SCAN, with Bader's analysis of the density", "program": "our DFT code", "known_error": "In our tests on over 100 crystals, our DFT code's and VASP's mean charges of an element differed by 0.01 e in the median, and by about 0.3 e at most, in perchlorates, where our DFT code's match a calculation with all the electrons."}, "notes": ["Sites are numbered by element in the order of the structure's list, and are given only where an element's atoms differ by 0.05 e or more.", "A Bader charge is not an oxidation state: in a salt it's usually smaller, and in an alloy it also counts how the atoms share the space.", "Our own script averages the atoms' charges, and gives any maximum of the density on a bond between two like atoms of a non-metal or metalloid to those atoms.", "Electrons between the atoms, as in an electride, count as an atom's unless the density has a maximum there."], "structure": {"cell": {"a": 3.648, "b": 10.942, "c": 5.156}, "sites": [["Co", "4i", 0, 0.3348, 0], ["Ni", "2a", 0, 0, 0], ["Ni", "2d", 0, 0, 0.5], ["Ni", "4j", 0, 0.3343, 0.5], ["Be", "4l", 0, 0.5, 0.2442], ["Be", "8n", 0, 0.1687, 0.2421]], "relaxed_in": "r²SCAN", "starting_structure": "a guess, made by putting other elements into another crystal's structure, and relaxing or resizing it with learned potentials"}, "values": {"mean_charges_e": {"Co": -1.8, "Ni": -1.45, "Be": 1.57}, "charges_of_unlike_sites_e": {"Ni1": -1.61, "Ni2": -1.27, "Ni3": -1.45}, "mean_basin_volumes_Å3": {"Co": 15.8, "Ni": 15.0, "Be": 1.9}}, "ground_state": {"method": "r²SCAN", "program": "our DFT code", "energy_above_hull_meV_per_atom": 0, "magnetic_order": "none"}, "run_times": {"this_property": ["Our DFT code, r²SCAN single point with Bader charges (12 atoms, 900 k-points): 64 s on 4 vCPUs (Intel Xeon)."]}}